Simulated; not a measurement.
{"formula": "CaAu(SeO3)2", "space_group": "C2/c", "property": "magnetic ground state among collinear orders", "method": {"name": "r²SCAN", "program": "dft", "known_error": "On insulators without a U in our tests, it told rightly whether a magnet has a net moment or is an antiferromagnet in 124 of 135, missed measured ordered moments by 0.4 μB on average, and gave an order to 9 of 22 that really have none. Its competing phases and elements may have used any of our builds. Put on one zero, their energies agreed within 0.13 meV per atom in nine of ten, but about one magnetic run in fifty ended in another state."}, "notes": ["The moments are spins alone, and a site's is that within a sphere whose radius is about 0.4 of its atom's shortest bond.", "A label such as O1 counts that element's sites, in the structure's order.", "The values with spin–orbit coupling rest on a further run, with no atom moved and the spins started along c. All the others leave it out."], "caution": "Some of these results are doubtful; see the notes after them.", "values": {"magnetic_order": "antiferromagnetic", "kind_of_order_is_decided_in_this_method": true, "net_moment_μB_per_formula_unit": 0.0, "site_moments_μB": {"Au": [0.47, -0.47], "O1": [0.11, -0.11], "O2": [0.08, -0.08]}, "with_spin_orbit": {"sizes_of_spin_moments_μB": {"Au": 0.46}}, "without_it_on_the_same_k_points": {"sizes_of_spin_moments_μB": {"Au": 0.47}}, "list_of_orders": [{"order": "the ground state's order (spins opposed in half of the Au–Au pairs at 4.70 Å and all at 7.49 Å)", "energy_meV_per_magnetic_atom": -15.5}, {"order": "spins opposed in half of the Au–Au pairs at 4.70 Å and half at 7.49 Å", "energy_meV_per_magnetic_atom": -15.5}, {"order": "spins opposed in half of the Au–Au pairs at 4.70 Å and none at 7.49 Å", "energy_meV_per_magnetic_atom": -15.5}, {"order": "spins opposed in all of the Au–Au pairs at 4.70 Å and none at 7.49 Å", "energy_meV_per_magnetic_atom": -0.4}, {"order": "parallel spins", "energy_meV_per_magnetic_atom": 0}]}, "structure": {"cell": {"a": 7.767, "b": 5.279, "c": 14.977, "beta": 87.44}, "sites": [["Ca", "4e", 0, 0.0725, 0.25], ["Au", "4a", 0, 0, 0], ["Se", "8f", 0.134, 0.5024, 0.3916], ["O", "8f", 0.042, 0.2987, 0.0977], ["O", "8f", 0.0313, 0.2101, 0.878], ["O", "8f", 0.2007, 0.4333, 0.2873]], "relaxed_in": "r²SCAN", "starting_structure": "a guess, made by putting other elements into a known structure and scaling its cell"}, "ground_state": {"method": "r²SCAN", "program": "dft", "energy_above_hull_meV_per_atom": 88}, "notes_on_the_results": {"notes": ["By their coarse meshes of k-points, the list's energies can be several meV off.", "Spins are opposed in half of the Au–Au pairs at 4.70 Å and in all at 5.28 Å. The spins form alternating (112) layers, 3.8 Å apart.", "This is the lowest state found from 11 collinear starts. The list's distances and energies, per Au, are from rougher runs with fewer k-points, on the structure relaxed from parallel spins. With the full k-points, and relaxed only where that promised a gain, this state lies 15.5 meV per Au below parallel spins. Relaxing this order promised next to no gain, so its structure is the one to which the parallel start relaxed. The list leaves out further states, from −0.4 up.", "Without a U, the gap in r²SCAN of a compound with moments on an open d shell can be several times too narrow."]}}